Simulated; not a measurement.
{"formula": "V13Al3", "space_group": "Amm2", "property": "Bader charges", "method": {"name": "r²SCAN, with Bader's analysis of the density", "program": "our DFT code", "known_error": "In our tests on over 100 crystals, our DFT code's and VASP's mean charges of an element differed by 0.01 e in the median, and by about 0.3 e at most, in perchlorates, where our DFT code's match a calculation with all the electrons."}, "notes": ["Sites are numbered by element in the order of the structure's list, and are given only where an element's atoms differ by 0.05 e or more.", "A Bader charge is not an oxidation state: in a salt it's usually smaller, and in an alloy it also counts how the atoms share the space.", "Our own script averages the atoms' charges, and gives any maximum of the density on a bond between two like atoms of a non-metal or metalloid to those atoms.", "Electrons between the atoms, as in an electride, count as an atom's unless the density has a maximum there.", "The remaining notes are on the crystal's structure and ground state.", "r²SCAN can give a metal moments that are too large, or that the real one lacks, and can choose the wrong order.", "r²SCAN's large moments on V made several metals' volumes over 5% too large in our tests."], "values": {"mean_charges_e": {"V": 0.07, "Al": -0.29}, "charges_of_unlike_sites_e": {"V1": 0.06, "V2": 0.1, "V3": 0.13, "V4": 0.07, "V5": 0.09, "V6": 0.03, "V7": 0.05}, "mean_basin_volumes_Å3": {"V": 13.8, "Al": 15.1}}, "structure": {"cell": {"a": 8.526, "b": 6.047, "c": 8.707}, "sites": [["V", "2a", 0, 0, 0], ["V", "2a", 0, 0, 0.4831], ["V", "2b", 0.5, 0, 0.0088], ["V", "4c", 0.253, 0, 0.7405], ["V", "4d", 0, 0.2301, 0.7418], ["V", "4e", 0.5, 0.2642, 0.2569], ["V", "8f", 0.2428, 0.2572, 0.4908], ["Al", "2b", 0.5, 0, 0.5032], ["Al", "4c", 0.2477, 0, 0.2424]], "relaxed_in": "r²SCAN", "starting_structure": "a guess, made by putting other elements into another crystal's structure, and relaxing or resizing it with learned potentials"}, "ground_state": {"method": "r²SCAN", "program": "our DFT code", "energy_above_hull_meV_per_atom": 27, "magnetic_order": "antiferromagnetic"}, "notes_on_the_results": {"notes": ["The remaining notes are on the crystal's structure and ground state.", "An estimate puts this formula's other structure higher. It rests on a stored DFT result in our DFT code's r²SCAN."]}, "run_times": {"this_property": ["Our DFT code, r²SCAN single point with Bader charges (32 atoms, 200 k-points, spin-polarised): 4.0 min on 16 vCPUs (AMD EPYC)."]}}